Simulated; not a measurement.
{"property": "migration barrier, by several methods", "host": "C", "host_structure": "diamond-cubic", "defect": "interstitial Al", "charge": 3, "unpaired_electrons": 0, "definition": "The highest point of the lowest path that was found on which the guest can travel without end in at least one direction, counted from the defect's lowest form (a form is a relaxed local minimum), at a fixed charge and spin. As for diffusion in equilibrium, the path needn't pass through that form, though a guest that starts there has to get out of it first. The guest may take a host atom's site while that atom stays beside it (within 3.3 Å for the lowest form, unless the path has a lower one, and about 4.7 Å on the way, or 0.3 Å more in the larger cell). It leaves out the energy to form the defect, and any trapping at others. That path is r²SCAN's, for travel in all three dimensions. A rough first look in r²SCAN tried the charges +3 and +1. This one was taken as the lowest of those over part of the gap. It needn't be the stable one at a given Fermi level.", "in_every_method": "The structures are r²SCAN's, in fixed supercells on the host's r²SCAN lattice, and the other methods' values are at those. A method shares the doubts of those that it builds on. There is no zero-point, thermal or spin–orbit term, and the two functionals have no added dispersion term. The values are for supercells with no spin polarisation, and a state with opposite moments on two parts of the defect can be lower. A charged cell has a uniform background, and no correction, which would nearly cancel in a barrier.", "check_against_measurements": "The measured barriers were of guests and vacancies, mostly in silicon, all under 2.1 eV, and none of a halogen. RPA+ and CCSD(T) came no nearer than r²SCAN. The search can miss a lower form or path, which no later method would mend, and a measured barrier can include trapping or be along a harder direction.", "methods": [{"method": "r²SCAN", "program": "dft", "how": "Plane-wave PAW DFT, on the host's r²SCAN lattice, with the supercell fixed and all atoms free. Forms were relaxed from many starts and joined by climbing-image elastic bands, in r²SCAN at 420 eV, in 128 sites with one mean-value k-point. The search then went on from its low forms and hops in 432 sites with the Γ point. In all it took 48 relaxations and 21 bands in r²SCAN. r²SCAN's barrier is from single points on the deciding structures, at 520 eV with one mean-value k-point. Those runs were made earlier, and aren't among the times below.", "known_error": "It missed 20 measured barriers in covalent semiconductors by 0.11 eV on average (at worst 0.75 too low).", "barrier_eV": 1.84}, {"method": "HSE06", "program": "dft", "how": "r²SCAN's value, plus the change from r²SCAN to HSE06 in self-consistent single points, in 128 sites at 520 eV with one mean-value k-point.", "known_error": "It missed 20 measured barriers in covalent semiconductors by 0.14 eV on average (at worst 0.76 too low).", "barrier_eV": 1.96}, {"method": "RPA+ on r²SCAN's orbitals", "program": "dft", "how": "r²SCAN's value, plus the change from r²SCAN to exact exchange with random-phase correlation and a local short-range correction, evaluated once on r²SCAN's orbitals. That is for the whole cell of 128 sites at 500 eV, without the cores' correlation, at the one k-point (½, ½, 0).", "known_error": "It missed 19 measured barriers in covalent semiconductors by 0.11 eV on average (at worst 0.78 too low). Another k-point moved its change by up to 0.24 eV in a test with a small gap, and by 0.03 or less in four others.", "barrier_eV": 1.97, "each_run_with_its_scf": ["18.0 minutes on 32 vCPUs, with 23 GiB", "18.0 minutes on 32 vCPUs, with 23 GiB"]}, {"method": "RPA+ on HSE06's orbitals", "program": "dft", "how": "HSE06's value, plus the change from HSE06 to exact exchange with random-phase correlation and a local short-range correction, evaluated once on HSE06's orbitals. That is for the whole cell of 128 sites at 500 eV, without the cores' correlation, at the one k-point (½, ½, 0).", "known_error": "It missed 20 measured barriers in covalent semiconductors by 0.11 eV on average (at worst 0.77 too low). Other k-points moved its change by up to 0.05 eV in five hops in Si and Ge.", "barrier_eV": 1.96, "each_run_with_its_scf": ["19.1 minutes on 32 vCPUs, with 29 GiB", "18.3 minutes on 32 vCPUs, with 29 GiB"]}, {"method": "CCSD(T) embedded in RPA+", "program": "dft", "how": "The value in RPA+ on HSE06's orbitals, plus the change when coupled cluster with singles, doubles and perturbative triples replaces it for 56 electrons on and around 1 Al and 10 C, in the same cell and at the same k-point. It keeps about 8 to 11 virtual natural orbitals for each occupied one, with an MP2 correction for more. The rest of the crystal stays in RPA+.", "known_error": "It missed 20 measured barriers in covalent semiconductors by 0.11 eV on average (at worst 0.73 too low). A larger region or more virtual orbitals moved it by up to 0.03 eV in five simple closed-shell hops.", "barrier_eV": 1.95, "each_run_with_its_scf_and_rpa": ["42.3 minutes on 32 vCPUs, with 30 GiB", "44.9 minutes on 32 vCPUs, with 30 GiB"]}], "warnings_in_those_runs": {"correlation_precision": "With these settings, the correlated method runs partly below double precision."}, "structures": {"about": "r²SCAN's places in the smaller cell, in Å, of the atoms near the change, at the minimum and then at the saddle, where like atoms are paired by nearness. The saddle needn't lie beside the minimum, so the arrows needn't show a single hop, and an atom's periodic image may be nearer to the guest than the place that is shown. A star marks CCSD(T)'s region.", "unit_cell_ang": [[3.56, 0.0, 0.0], [0.0, 3.56, 0.0], [0.0, 0.0, 3.56]], "supercell_ang": [[0.0, 7.12, 7.12], [7.12, 0.0, 7.12], [7.12, 7.12, 0.0]], "atoms": ["Al* 0.00 0.00 0.00 → -0.44 0.45 0.44", "C* -0.99 0.99 -1.00 → -0.95 0.95 -1.14", "C* 0.99 -0.99 -1.00 → 0.87 -0.87 -0.88", "C* -1.00 -1.00 0.98 → -0.98 -1.13 0.94", "C* 1.00 1.00 0.98 → 1.13 0.98 0.94", "C* 0.00 0.00 1.91 → 0.06 -0.06 2.01", "C* 0.01 1.91 -0.01 → 0.09 2.02 -0.07", "C* -1.91 -0.01 -0.01 → -2.02 -0.09 -0.07", "C* 1.91 0.01 -0.01 → 1.84 0.02 0.00", "C* -0.01 -1.91 -0.01 → -0.02 -1.84 0.00", "C* 0.00 0.00 -1.92 → -0.01 0.01 -1.85", "C -1.78 1.78 1.77 → -1.76 1.76 1.75", "C -0.90 2.71 0.89 → -0.87 2.73 0.87", "C -2.71 0.90 0.89 → -2.73 0.87 0.87", "C -0.90 0.90 2.70 → -0.88 0.88 2.72", "C 0.90 -0.90 2.70 → 0.94 -0.94 2.73", "C 0.90 -2.71 0.89 → 0.90 -2.69 0.89", "C 2.71 -0.90 0.89 → 2.69 -0.90 0.89", "C -2.71 -0.91 -0.91 → -2.74 -0.94 -0.95", "C 0.91 2.71 -0.91 → 0.94 2.74 -0.95", "C -0.91 -2.71 -0.91 → -0.91 -2.69 -0.91", "C 2.71 0.91 -0.91 → 2.69 0.91 -0.91", "C -0.90 -0.90 -2.71 → -0.90 -0.90 -2.70", "C 0.90 0.90 -2.72 → 0.90 0.90 -2.70", "C -1.83 1.83 -1.83 → -1.83 1.83 -1.86", "C 1.83 1.83 1.82 → 1.85 1.83 1.83", "C -1.83 -1.83 1.82 → -1.83 -1.85 1.83", "C 1.78 -1.78 1.77 → 1.79 -1.79 1.78", "C -1.78 -1.78 -1.79 → -1.79 -1.80 -1.81", "C 1.78 1.78 -1.79 → 1.80 1.79 -1.81", "C 1.83 -1.83 -1.83 → 1.77 -1.77 -1.78"]}, "run_times": ["r²SCAN single point, in the DFT code, 2 runs (129 atoms): 9 to 10 s each on 16 vCPUs (AMD EPYC).", "HSE06 single point, in the DFT code, 2 runs (129 atoms): 22 to 27 s each on 16 vCPUs (AMD EPYC).", "RPA+ single point on r²SCAN's orbitals, in the DFT code, 2 runs (129 atoms): 1,080 to 1,084 s each on 32 vCPUs (AMD EPYC).", "RPA+ single point on HSE06's orbitals, in the DFT code, 2 runs (129 atoms): 1,098 to 1,147 s each on 32 vCPUs (AMD EPYC).", "CCSD(T) within RPA+ single point on HSE06's orbitals, in the DFT code, 2 runs (129 atoms): 2,540 to 2,696 s each on 32 vCPUs (AMD EPYC)."]}